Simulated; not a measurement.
{"solid": "V4O7", "about": "A crystal that was calculated as a possible film or rival in conductors' atomic layer deposition. It may be unstable, or no solid at these temperatures. It was relaxed from a database's structure, with no shaking. No other forms were searched, so this needn't be the lowest or the usual one.", "method": "Plane-wave PAW DFT, with no Hubbard U or spin–orbit coupling. rev-vdW-DF2 made the structures, and the other functionals are single points on those. Each energy had a search for lower electronic states, and is extrapolated to no smearing. optB88-vdW is close kin to rev-vdW-DF2, so their agreement shows little, and RPBE has no dispersion, which leaves layered and molecular crystals strained or unbound. Every functional's thermal terms come from rev-vdW-DF2's harmonic phonons (by phonopy), at a fixed volume, with no electronic, magnetic or configurational entropy. Melting, sublimation and other changes of phase are ignored.", "lab_check": "This sort of solid hasn't been checked against measurements here.", "formation_in_eV_an_atom": {"from": "solid V and O₂ as an ideal gas at 1 bar", "static_energy": {"rev-vdW-DF2": -2.502, "r²SCAN+rVV10": -2.734, "optB88-vdW": -2.605, "RPBE": -2.17}, "agreement_on_that": "The methods agree on the sign, and range over 0.56 eV an atom, or 23% of their mean.", "enthalpy_at_298_K": {"rev-vdW-DF2": -2.493, "r²SCAN+rVV10": -2.726, "optB88-vdW": -2.597, "RPBE": -2.161}, "free_energy_at_200_°C": {"rev-vdW-DF2": -2.201, "r²SCAN+rVV10": -2.433, "optB88-vdW": -2.304, "RPBE": -1.869}, "free_energy_at_300_°C": {"rev-vdW-DF2": -2.141, "r²SCAN+rVV10": -2.373, "optB88-vdW": -2.244, "RPBE": -1.809}, "free_energy_at_400_°C": {"rev-vdW-DF2": -2.081, "r²SCAN+rVV10": -2.313, "optB88-vdW": -2.185, "RPBE": -1.749}}, "in_rev-vdW-DF2": {"space_group": "P-1 (2)", "volume_in_Å³_an_atom": 10.03, "shortest_distances_in_Å": {"O–O": 2.551, "O–V": 1.814, "V–V": 2.762}, "structure": {"cell": {"a_Å": 5.518, "b_Å": 6.765, "c_Å": 7.007, "alpha": 64.42, "beta": 70.656, "gamma": 75.178}, "fractional_positions": "V 0.1820 0.1029 0.2587; V 0.7186 0.3710 0.4153; V 0.2814 0.6290 0.5847; V 0.2895 0.6284 0.0820; V 0.7105 0.3716 0.9180; V 0.1870 0.0930 0.7614; V 0.8130 0.9070 0.2386; V 0.8180 0.8971 0.7413; O 0.7935 0.0530 0.4352; O 0.8296 0.2245 0.7022; O 0.9726 0.8276 0.9811; O 0.0838 0.3897 0.2576; O 0.4711 0.8971 0.8627; O 0.0274 0.1724 0.0189; O 0.3996 0.5324 0.8399; O 0.1704 0.7755 0.2978; O 0.3542 0.3338 0.5907; O 0.9162 0.6103 0.7424; O 0.6458 0.6662 0.4093; O 0.2065 0.9470 0.5648; O 0.5289 0.1029 0.1373; O 0.6004 0.4676 0.1601"}, "phonons": {"atoms_in_the_supercell": 88, "highest_in_cm⁻¹_with_no_LO–TO_splitting": 621, "zero_point_energy_in_eV_an_atom": 0.066, "entropy_at_298_K_in_J/K_a_mole_of_formula_units": 184.9}}, "moments_in_μB": {"rev-vdW-DF2": {"largest_on_an_atom": 1.55, "net_a_formula_unit": 6.0}, "r²SCAN+rVV10": {"largest_on_an_atom": 1.59, "net_a_formula_unit": 6.0}, "optB88-vdW": {"largest_on_an_atom": 1.55, "net_a_formula_unit": 6.0}, "RPBE": {"largest_on_an_atom": 1.57, "net_a_formula_unit": 6.0}}, "doubts": ["Only collinear magnetic orders that fit this cell were searched. Without a U these functionals describe such a salt's open d shells poorly."], "run_times": ["rev-vdW-DF2 relaxation of a crystal (22 atoms): 24 s on 16 vCPUs (AMD EPYC).", "rev-vdW-DF2 single point, with a search for lower electronic states (22 atoms): 65 s on 16 vCPUs (AMD EPYC).", "r²SCAN+rVV10 single point, with a search for lower electronic states (22 atoms): 124 s on 16 vCPUs (AMD EPYC).", "optB88-vdW single point, with a search for lower electronic states (22 atoms): 67 s on 16 vCPUs (AMD EPYC).", "RPBE single point, with a search for lower electronic states (22 atoms): 42 s on 16 vCPUs (AMD EPYC).", "rev-vdW-DF2 forces for phonopy's finite displacements, in the DFT code (88 atoms): 3,401 s on 16 vCPUs (Intel Xeon)."]}